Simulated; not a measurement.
{"series": "Adsorption of AlCl3 on rutile TiO₂(110), beyond DFT", "what_changes": "how the surface is ended", "about": "These values are gathered from the members' own records, and the series may have further members that aren't given here. A pair of members is compared in the methods that have both. The methods disagree on it if two put it in opposite orders, each by more than any stated margin, and it's otherwise too close to tell if one is within that margin. Signs are counted likewise. A percentage is null where the mean size is within the margin. Agreement between methods doesn't show that they're right.", "quantities": [{"quantity": "adsorption energy, in eV", "methods_and_checks": ["Plane-wave PAW DFT, with one adsorbate in a periodic slab's cell. A learned potential proposed the poses, r²SCAN+rVV10 relaxed the best, and the other functionals took its lowest structure, which they relaxed again on metals and left as it was elsewhere, so another form may be lower in them. Each value is for the lowest structure found in which the adsorbate stays whole, counted from the clean slab and the free adsorbate, and is negative for binding. A member that reacted in every start, or in effect in its lowest structure, is missing. Reactions weren't searched for and no barrier was calculated, so a member with no remark on a lower product may be only metastable too. Members can also differ in their cell, as each one's coverage shows, and unlike surfaces in their slab's thickness and in how fully they're ended. The methods beyond DFT are single points on r²SCAN+rVV10's structures. The RPA takes the whole slab and PBEsol's orbitals, and rSE adds renormalised single excitations. A CCSD(T)-corrected value is RPA+rSE's on the slab, or failing that r²SCAN+rVV10's, plus CCSD(T)'s difference from it on a capped cluster."], "members": [{"member": "bare rutile TiO₂(110)", "note": "0.9 per nm²; Cl bonded to the surface's Ti at 2.42 Å; counted from the monomer, though its vapour can be largely dimers; in r²SCAN+rVV10 its class is unchecked against measurements; in RPA+rSE its class is unchecked against measurements", "RPA+rSE": -3.08, "RPA": -2.21, "r²SCAN+rVV10": -2.61, "rev-vdW-DF2": -2.24, "RPBE-D3": -2.0, "HSE06-D3": -2.83, "ωB97M-V": -2.62}, {"member": "chlorinated rutile TiO₂(110), with 2.6 terminal Cl and 2.6 bridging Cl per nm²", "note": "0.9 per nm²; Cl bonded to the surface's Ti at 2.57 Å; counted from the monomer, though its vapour can be largely dimers; in r²SCAN+rVV10 its class is unchecked against measurements; in RPA+rSE its class is unchecked against measurements", "RPA+rSE": -2.16, "RPA": -1.48, "r²SCAN+rVV10": -1.77, "rev-vdW-DF2": -1.52, "RPBE-D3": -1.37, "HSE06-D3": -1.96, "ωB97M-V": -1.78}], "agreement": {"margin": 0.05, "all methods": {"on_each_member's_sign": {"agree": 2, "disagree": 0}, "on_each_pair's_order": {"agree": 1, "disagree": 0}}, "RPA against RPA+rSE": {"on_each_member's_sign": {"agree": 2, "disagree": 0}, "on_each_pair's_order": {"agree": 1, "disagree": 0}, "mean_difference": 0.775, "mean_absolute_difference_as_percent_of_the_mean_size": 29.6, "mean_absolute_difference_in_changes_between_members_as_percent_of_their_mean_size": 20.7}, "r²SCAN+rVV10 against RPA+rSE": {"on_each_member's_sign": {"agree": 2, "disagree": 0}, "on_each_pair's_order": {"agree": 1, "disagree": 0}, "mean_difference": 0.43, "mean_absolute_difference_as_percent_of_the_mean_size": 16.4, "mean_absolute_difference_in_changes_between_members_as_percent_of_their_mean_size": 8.7}, "rev-vdW-DF2 against RPA+rSE": {"on_each_member's_sign": {"agree": 2, "disagree": 0}, "on_each_pair's_order": {"agree": 1, "disagree": 0}, "mean_difference": 0.74, "mean_absolute_difference_as_percent_of_the_mean_size": 28.2, "mean_absolute_difference_in_changes_between_members_as_percent_of_their_mean_size": 21.7}, "RPBE-D3 against RPA+rSE": {"on_each_member's_sign": {"agree": 2, "disagree": 0}, "on_each_pair's_order": {"agree": 1, "disagree": 0}, "mean_difference": 0.935, "mean_absolute_difference_as_percent_of_the_mean_size": 35.7, "mean_absolute_difference_in_changes_between_members_as_percent_of_their_mean_size": 31.5}, "HSE06-D3 against RPA+rSE": {"on_each_member's_sign": {"agree": 2, "disagree": 0}, "on_each_pair's_order": {"agree": 1, "disagree": 0}, "mean_difference": 0.225, "mean_absolute_difference_as_percent_of_the_mean_size": 8.6, "mean_absolute_difference_in_changes_between_members_as_percent_of_their_mean_size": 5.4}, "ωB97M-V against RPA+rSE": {"on_each_member's_sign": {"agree": 2, "disagree": 0}, "on_each_pair's_order": {"agree": 1, "disagree": 0}, "mean_difference": 0.42, "mean_absolute_difference_as_percent_of_the_mean_size": 16.0, "mean_absolute_difference_in_changes_between_members_as_percent_of_their_mean_size": 8.7}}}]}